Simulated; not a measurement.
{"material": "Pm-3m Ni₃Ge(100) on P4/nmm PrOCl(001)", "family": "metals on semiconductors and insulators", "design": {"substrate": "PrOCl", "film": "Ni3Ge", "fit": 1}, "method": "One abrupt interface between two stoichiometric slabs in vacuum, at 0 K, with the film strained to the substrate. Indices are on the axes of each space group's standard setting. Each crystal was relaxed beforehand in r²SCAN+rVV10 in VASP. The learned potential PET-MAD ranked its faces and endings, and with D3 chose the arrangement, and but for magnetic metals and some other magnets set the film's thinning and inner displacements and each slab's far face, which DFT holds as they are. r²SCAN+rVV10 in our DFT code (PAW, 480 eV, dipole correction) relaxed up to 6 Å on each side of the interface, and the same atoms of each slab alone, for up to three pairs of endings. The values are those of the pair with the highest work of separation less the cost of its two cuts, which is the potential's less what the bare slabs gain in DFT. Band edges are those of the unstrained bulk crystals in HSE06, plus any spin–orbit shift from r²SCAN in VASP, lined up by the atoms' potentials in each slab's middle, and followed to the interface along any field there.", "check_against_measurements": {"summary": "The barriers were compared with published measurements on 249 pairs, whatever face was measured and with a pair's two barriers related by its measured gap, and were 0.45 eV off for electrons and 0.53 for holes (root mean square), with the largest misses on wide gaps. Their differences between two substrates under one metal beat predicting none, though for electrons only narrowly without the gaps of over 5 eV, but those between two metals on one substrate didn't: they were 0.44 eV off against 0.38, though 70% of those measured at 0.2 eV or more had the right sign. The works were compared with those of 62 pairs, mostly from liquid drops on ceramics or glass and then raised by 28% (the median by which the solid metals' calculated surface energies exceed their liquids' measured surface tensions), and were 0.76 J/m² too high on average, most of all on nitrides, SiC and diamond, and their differences were worse than predicting none (1.04 against 0.54 J/m²). The dipole is unchecked. Where two metals' barriers were calculated to differ by 0.65 eV or more, the measured difference was typically a third of that, so a ranking of metals is the calculation's, and may not hold in real contacts. The 25 electron barriers that were calculated at 0.6 eV or less, with 1.5 eV or more for holes, were 0.5 eV too low on average. About a fifth of the library was added after this comparison: most of its magnets, ordered alloys and semimetals, every crystal of over 24 atoms, and those with Pr, Nd or a noble gas. Eleven electron barriers with those metals, seven of them Cr's, were then 0.77 eV off, or 0.43 without Cr on BN, which was 2.2 eV too low. Three more were stopped unfinished.", "properties": {"electron barrier": {"bar": "missed, with an error in a change of substrate of 0.63 eV, against a bar of 0.40 and 1.31 for predicting no change", "least_change_taken_as_resolved": "0.65 eV"}, "hole barrier": {"bar": "missed, with an error in a change of substrate of 0.80 eV, against a bar of 0.40 and 1.71 for predicting no change", "least_change_taken_as_resolved": "0.8 eV"}}, "failed": {"a barrier's change between two metals on one substrate": "an error of 0.44 eV, against a bar of 0.40 and 0.38 for predicting no change", "work of separation": "an error in a change of 1.04 J/m², against a bar of 0.45 and 0.54 for predicting no change"}}, "known_limit": "Against measurements of liquid metals on crystals with a gap, this method's works of separation did worse than predicting no change. They are those of ideal, clean faces, and can be many times the measured ones, above all on diamond, SiC and nitrides.", "warnings": ["The 4f electrons of Pr are held in the core, as for a trivalent atom, by pslibrary's PAW files with an added f projector that was set by agreement with VASP.", "In real PrOCl, 4f levels can lie inside this gap, which may then be narrower by over 1 eV, with a higher valence edge, and neither code has them.", "Nothing tests how far the two crystals would react in time, or whether this interface could be grown. Other faces, endings or oxygen contents can give very different values."], "substrate": {"formula": "PrOCl", "space_group": "P4/nmm", "lattice_lengths_A": [4.068, 4.068, 6.804], "face": "(001)", "cells_in_the_ending": 1, "outer_planes_before_relaxing": "Cl, Pr at 1.3 Å, O₂ at 2.5 Å", "on_the_relaxed_bare_face": "each element's outermost atom lies at a depth of 0.0 Å for Cl, 1.4 Å for Pr and 2.6 Å for O", "hse06_gap_eV": 5.89, "r2scan_rvv10_gap_without_spin_orbit_coupling_eV": 4.99, "spin_orbit_coupling_included": true, "bare_ionisation_energy_eV": 7.98, "bare_electron_affinity_eV": 2.09}, "film": {"formula": "Ni3Ge", "space_group": "Pm-3m", "lattice_lengths_A": [3.523, 3.523, 3.523], "face": "(100)", "cells_in_the_ending": 1, "outer_planes_before_relaxing": "Ni₂, NiGe at 1.8 Å", "on_the_relaxed_bare_face": "each element's outermost atom lies at a depth of 0.0 Å for Ni and 1.5 Å for Ge", "note": "The lattice lengths are the unstrained crystal's, and the bare levels the strained film's.", "bare_work_function_eV": 5.0}, "fit": "5 cells of Ni₃Ge(100) on 4 of PrOCl(001), with [02-1] along [100], in 66.2 Å² and 152 atoms; the film is strained by +3.3% and +3.3% in the plane and −3.3% along its normal", "values": {"electron_barrier_eV": 2.18, "hole_barrier_eV": 3.71, "work_of_separation_J_per_m2": 0.95, "shortest_distance_across_A": 2.27, "interface_dipole_eV": 0.73}, "standard_errors": {}, "definitions": {"electron_barrier_eV": "The substrate's conduction edge less the Fermi level.", "hole_barrier_eV": "The Fermi level less the substrate's valence edge.", "work_of_separation_J_per_m2": "The energy to part the interface into two relaxed slabs, with the film still strained.", "shortest_distance_across_A": "The shortest distance between an atom of the substrate and one of the film.", "interface_dipole_eV": "How far joining raises the film's levels against the substrate's, from where a common vacuum level puts them."}, "search": ["the learned potential PET-MAD, with D3's dispersion, relaxed 32 placings of 2 pairs of endings, and has a work of separation of 1.10 J/m² for this one", "PrOCl ends, before relaxing and in one cell of its face, in Cl, Pr at 1.3 Å, O₂ at 2.5 Å", "Ni₃Ge ends, before relaxing and in one cell of its face, in Ni₂, NiGe at 1.8 Å", "the potential has no spin, and was given La in place of Pr"], "other_endings": ["in the same DFT with Ni₃Ge ending in NiGe, Ni₂ at 1.8 Å, which ranks 0.51 J/m² behind: electron barrier 1.74 eV, hole barrier 4.15 eV, dipole +0.50 eV and work of separation 0.45 J/m², with a bare work function of 4.33 eV for Ni₃Ge and Ni–Cl nearest across (its joined cell's furthest atom, of Cl, moved 0.41 Å)"], "bonding": "shortest distance across 2.27 Å (Ni–Cl, the film's atom first); contacts within 1.17 times their covalent radii and 0.7 Å of both atoms' shortest: Ni–Cl 12.1 per nm² at 2.27–2.31 Å, Ni–Pr 3.0 per nm² at 3.29 Å", "structure": {"cell_A": [[8.136, 0.0, 0.0], [0.0, 8.136, 0.0], [0.0, 0.0, 46.08]], "symbols": "Cl Pr O O Pr Cl Cl Pr O O Pr Cl Cl Pr O O Pr Cl Cl Pr O O Pr Cl Cl Pr O O Pr Cl Cl Pr O O Pr Cl Cl Pr O O Pr Cl Cl Pr O O Pr Cl Cl Pr O O Pr Cl Cl Pr O O Pr Cl Cl Pr O O Pr Cl Cl Pr O O Pr Cl Ni Ge Ni Ni Ni Ge Ni Ni Ni Ge Ni Ni Ni Ge Ni Ni Ni Ge Ni Ni Ni Ge Ni Ni Ni Ge Ni Ni Ni Ge Ni Ni Ni Ge Ni Ni Ni Ge Ni Ni Ni Ge Ni Ni Ni Ge Ni Ni Ni Ge Ni Ni Ni Ge Ni Ni Ni Ge Ni Ni Ni Ge Ni Ni Ni Ge Ni Ni Ni Ge Ni Ni Ni Ge Ni Ni Ni Ge Ni Ni", "substrate_atoms": 72, "positions_from_the_learned_potential_A": [[2.03, 0.0, 6.8], [0.0, 2.03, 8.23], [0.01, 0.0, 9.45], [2.04, 2.03, 9.45], [2.04, 0.0, 10.68], [0.0, 2.03, 12.05], [2.03, 0.0, 13.8], [0.0, 2.03, 15.13], [0.0, 0.0, 16.32], [2.03, 2.03, 16.32], [2.03, 0.0, 17.52], [0.0, 2.03, 18.85], [2.03, 0.0, 20.6], [0.0, 2.03, 21.96], [0.01, 8.13, 23.2], [2.03, 2.03, 23.2], [2.03, 0.0, 24.43], [8.13, 2.08, 25.64], [2.03, 4.07, 6.8], [0.0, 6.1, 8.23], [0.01, 4.07, 9.45], [2.04, 6.1, 9.45], [2.04, 4.07, 10.68], [0.0, 6.1, 12.05], [2.03, 4.07, 13.8], [0.0, 6.1, 15.13], [0.0, 4.07, 16.32], [2.03, 6.1, 16.32], [2.03, 4.07, 17.52], [0.0, 6.1, 18.85], [2.03, 4.07, 20.6], [0.0, 6.11, 21.96], [0.0, 4.07, 23.19], [2.04, 6.11, 23.2], [2.04, 4.07, 24.42], [8.1, 6.11, 25.64], [6.1, 0.0, 6.8], [4.07, 2.03, 8.23], [4.07, 0.0, 9.45], [6.11, 2.03, 9.45], [6.1, 0.0, 10.68], [4.07, 2.03, 12.05], [6.1, 0.0, 13.8], [4.07, 2.03, 15.13], [4.07, 0.0, 16.32], [6.1, 2.03, 16.32], [6.1, 0.0, 17.52], [4.07, 2.03, 18.85], [6.1, 0.0, 20.6], [4.07, 2.03, 21.96], [4.07, 0.0, 23.2], [6.11, 2.03, 23.19], [6.1, 0.0, 24.43], [4.11, 2.04, 25.65], [6.1, 4.07, 6.8], [4.07, 6.1, 8.23], [4.07, 4.07, 9.45], [6.11, 6.1, 9.45], [6.1, 4.07, 10.68], [4.07, 6.1, 12.05], [6.1, 4.07, 13.8], [4.07, 6.1, 15.13], [4.07, 4.07, 16.32], [6.1, 6.1, 16.32], [6.1, 4.07, 17.52], [4.07, 6.1, 18.85], [6.1, 4.07, 20.6], [4.06, 6.1, 21.96], [4.07, 4.06, 23.19], [6.1, 6.1, 23.19], [6.1, 4.07, 24.4], [4.06, 6.07, 25.65], [0.4, 3.27, 39.28], [1.21, 5.7, 39.27], [2.03, 4.08, 37.63], [7.72, 4.89, 37.63], [0.4, 3.27, 35.94], [1.21, 5.7, 35.91], [2.03, 4.08, 34.24], [7.72, 4.89, 34.24], [0.4, 3.26, 32.54], [1.21, 5.71, 32.54], [2.03, 4.08, 30.83], [7.72, 4.89, 30.86], [0.35, 3.27, 29.18], [1.22, 5.73, 29.15], [2.03, 4.08, 27.66], [7.77, 4.86, 27.5], [2.03, 0.01, 39.28], [2.84, 2.45, 39.27], [3.65, 0.82, 37.63], [1.21, 1.64, 37.63], [2.03, 0.01, 35.94], [2.84, 2.45, 35.91], [3.65, 0.82, 34.24], [1.21, 1.64, 34.24], [2.03, 0.01, 32.54], [2.84, 2.45, 32.54], [3.66, 0.83, 30.85], [1.21, 1.64, 30.85], [2.03, 0.01, 29.15], [2.84, 2.42, 29.14], [3.63, 0.81, 27.51], [1.23, 1.61, 27.51], [5.28, 1.64, 39.28], [6.1, 4.08, 39.27], [6.91, 2.45, 37.63], [4.47, 3.26, 37.63], [5.28, 1.64, 35.94], [6.1, 4.08, 35.91], [6.91, 2.45, 34.24], [4.47, 3.26, 34.24], [5.28, 1.64, 32.54], [6.1, 4.08, 32.54], [6.9, 2.46, 30.86], [4.47, 3.27, 30.86], [5.29, 1.69, 29.18], [6.09, 4.08, 29.06], [6.87, 2.4, 27.5], [4.42, 3.3, 27.5], [6.91, 6.52, 39.28], [7.72, 0.82, 39.27], [0.4, 7.33, 37.63], [6.09, 0.01, 37.63], [6.91, 6.52, 35.94], [7.72, 0.82, 35.91], [0.4, 7.33, 34.24], [6.1, 0.01, 34.24], [6.91, 6.52, 32.54], [7.72, 0.82, 32.54], [0.4, 7.33, 30.85], [6.1, 0.01, 30.83], [6.9, 6.47, 29.18], [7.75, 0.82, 29.14], [0.42, 7.34, 27.51], [6.1, 0.01, 27.66], [3.66, 4.89, 39.28], [4.47, 7.33, 39.27], [5.28, 5.71, 37.63], [2.84, 6.52, 37.63], [3.65, 4.89, 35.94], [4.47, 7.33, 35.91], [5.28, 5.71, 34.24], [2.84, 6.52, 34.24], [3.65, 4.89, 32.54], [4.47, 7.33, 32.54], [5.29, 5.7, 30.86], [2.84, 6.52, 30.85], [3.71, 4.89, 29.18], [4.44, 7.34, 29.14], [5.32, 5.75, 27.5], [2.83, 6.55, 27.51]], "relaxed_positions_A": [[2.03, 0.0, 6.8], [0.0, 2.03, 8.23], [0.01, 0.0, 9.45], [2.04, 2.03, 9.45], [2.04, 0.0, 10.68], [0.0, 2.03, 12.05], [2.03, 0.0, 13.8], [0.0, 2.03, 15.13], [0.0, 0.0, 16.32], [2.03, 2.03, 16.32], [2.03, 0.0, 17.52], [0.0, 2.03, 18.85], [2.03, 0.0, 20.6], [0.0, 2.03, 21.94], [0.0, 8.13, 23.16], [2.03, 2.03, 23.16], [2.03, 0.0, 24.36], [8.12, 2.08, 25.6], [2.03, 4.07, 6.8], [0.0, 6.1, 8.23], [0.01, 4.07, 9.45], [2.04, 6.1, 9.45], [2.04, 4.07, 10.68], [0.0, 6.1, 12.05], [2.03, 4.07, 13.8], [0.0, 6.1, 15.13], [0.0, 4.07, 16.32], [2.03, 6.1, 16.32], [2.03, 4.07, 17.52], [0.0, 6.1, 18.85], [2.03, 4.07, 20.6], [0.0, 6.11, 21.94], [0.0, 4.08, 23.13], [2.04, 6.1, 23.16], [2.03, 4.07, 24.36], [8.09, 6.09, 25.6], [6.1, 0.0, 6.8], [4.07, 2.03, 8.23], [4.07, 0.0, 9.45], [6.11, 2.03, 9.45], [6.1, 0.0, 10.68], [4.07, 2.03, 12.05], [6.1, 0.0, 13.8], [4.07, 2.03, 15.13], [4.07, 0.0, 16.32], [6.1, 2.03, 16.32], [6.1, 0.0, 17.52], [4.07, 2.03, 18.85], [6.1, 0.0, 20.6], [4.06, 2.03, 21.94], [4.07, 0.01, 23.16], [6.11, 2.03, 23.13], [6.1, 0.0, 24.36], [4.11, 2.06, 25.6], [6.1, 4.07, 6.8], [4.07, 6.1, 8.23], [4.07, 4.07, 9.45], [6.11, 6.1, 9.45], [6.1, 4.07, 10.68], [4.07, 6.1, 12.05], [6.1, 4.07, 13.8], [4.07, 6.1, 15.13], [4.07, 4.07, 16.32], [6.1, 6.1, 16.32], [6.1, 4.07, 17.52], [4.07, 6.1, 18.85], [6.1, 4.07, 20.6], [4.06, 6.11, 21.94], [4.06, 4.06, 23.13], [6.1, 6.11, 23.13], [6.1, 4.07, 24.32], [4.08, 6.06, 25.6], [0.41, 3.26, 39.26], [1.22, 5.7, 39.25], [2.03, 4.08, 37.61], [7.72, 4.89, 37.61], [0.4, 3.26, 35.91], [1.22, 5.7, 35.89], [2.03, 4.08, 34.22], [7.72, 4.89, 34.22], [0.4, 3.26, 32.51], [1.22, 5.7, 32.51], [2.03, 4.08, 30.79], [7.73, 4.88, 30.83], [0.35, 3.25, 29.15], [1.22, 5.74, 29.11], [2.03, 4.08, 27.65], [7.78, 4.84, 27.47], [2.03, 0.01, 39.26], [2.84, 2.45, 39.25], [3.66, 0.82, 37.61], [1.22, 1.64, 37.61], [2.03, 0.01, 35.91], [2.84, 2.45, 35.89], [3.66, 0.82, 34.22], [1.22, 1.64, 34.22], [2.03, 0.01, 32.51], [2.84, 2.45, 32.51], [3.66, 0.82, 30.82], [1.21, 1.64, 30.82], [2.03, 0.01, 29.13], [2.84, 2.41, 29.11], [3.62, 0.79, 27.46], [1.25, 1.6, 27.46], [5.29, 1.64, 39.26], [6.1, 4.07, 39.25], [6.91, 2.45, 37.61], [4.47, 3.26, 37.61], [5.28, 1.64, 35.91], [6.1, 4.07, 35.89], [6.91, 2.45, 34.22], [4.47, 3.26, 34.22], [5.28, 1.64, 32.51], [6.1, 4.08, 32.51], [6.9, 2.44, 30.84], [4.47, 3.27, 30.83], [5.28, 1.69, 29.15], [6.1, 4.08, 29.04], [6.86, 2.4, 27.47], [4.42, 3.31, 27.47], [6.91, 6.52, 39.26], [7.72, 0.82, 39.25], [0.4, 7.33, 37.61], [6.1, 0.01, 37.61], [6.91, 6.52, 35.91], [7.73, 0.82, 35.89], [0.4, 7.33, 34.22], [6.1, 0.01, 34.22], [6.91, 6.52, 32.51], [7.72, 0.82, 32.51], [0.4, 7.33, 30.82], [6.1, 0.01, 30.79], [6.92, 6.46, 29.15], [7.77, 0.82, 29.11], [0.43, 7.36, 27.46], [6.1, 0.01, 27.65], [3.66, 4.89, 39.26], [4.47, 7.33, 39.25], [5.28, 5.7, 37.61], [2.84, 6.52, 37.61], [3.66, 4.89, 35.91], [4.47, 7.33, 35.89], [5.28, 5.7, 34.22], [2.84, 6.52, 34.22], [3.66, 4.89, 32.51], [4.47, 7.33, 32.51], [5.29, 5.71, 30.84], [2.85, 6.51, 30.82], [3.71, 4.9, 29.15], [4.43, 7.33, 29.11], [5.34, 5.76, 27.47], [2.81, 6.55, 27.46]], "largest_force_eV_per_A": 0.016}, "run_times": ["structure search with the learned potential PET-MAD and D3 (152 atoms): 180 s on 16 vCPUs (AMD EPYC).", "r²SCAN+rVV10 potentials and edges of a bulk crystal in our DFT code (6 atoms): 6 s on 16 vCPUs (AMD EPYC).", "HSE06 band edges of a bulk crystal in our DFT code (6 atoms): 62 s on 16 vCPUs (AMD EPYC).", "r²SCAN+rVV10 relaxation of a slab in our DFT code, 5 runs (72 to 152 atoms): 36 to 1,609 s each on 16 vCPUs (AMD EPYC, Intel Xeon).", "r²SCAN+rVV10 single point of a slab in our DFT code, 5 runs (72 to 152 atoms): 51 to 408 s each on 16 vCPUs (AMD EPYC)."]}